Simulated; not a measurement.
{"series": "Wet etching by HF₂⁻, with 3 further water molecules: MF₂(H₂O)–OM(OH)₂(H₂O)", "what_changes": "the element M", "about": "These values are gathered from the members' own records, and the series may have further members that aren't given here. A pair of members is compared in the methods that have both. The methods disagree on it if two put it in opposite orders, each by more than any stated margin, and it's otherwise too close to tell if one is within that margin. Signs are counted likewise. A percentage is null where the mean size is within the margin. Agreement between methods doesn't show that they're right.", "quantities": [{"quantity": "the free-energy barrier at 25 °C, in kJ/mol, as the largest rise from the separate reactants, their complex or an intermediate", "methods_and_checks": ["Each cluster is a free molecule, whose name gives the bond that breaks after a dash, or as atoms 1 and 2 of its SMILES, and one step's rate isn't a film's etch rate. The functionals' values are def2-TZVPD single points by PySCF 2.15.1, in SMD water unless another continuum is named, on B3LYP-D4's structures, which a learned potential proposed, and with B3LYP-D4's vibrations. Any CCSD(T) is Psi4 1.11's DLPNO, with MP2's correction to the basis limit and ωB97M-V's solvation. The separate reactants are the cluster alone, and the etchant with its waters, each at 1 mol/L but for water, which is pure. Every method's barrier is along the path whose top is the lowest found by ωB97M-V, though it may start from a minimum beside that path, and every method's highest free energy is on that same path, which needn't be the lowest by the other methods. These calculations missed their check against measurements. ωB97M-V's barriers are 13 kJ/mol (17%) off on average for molecules in water, and order 49 of 53 clearly different pairs rightly, but its differences are about as far off as the measured ones are large. Against films' etch rates it's 27 kJ/mol (30%) off for Si, Ge and their compounds, and 44 (54%) too low for metals' oxides. It orders only 24 of 35 clear pairs of films rightly, and wrongly makes nitride faster than silica in dilute HF, and Ge slower than Si in H₂O₂.", "A metal starts with at most four neighbours here, fewer than it has in many solids, and so may react far more easily than its film. Its levels include its uptake of water, which is taken to be fast, so they aren't like for like with a nonmetal's. It can take up only the case's own few waters, which it shares with any second metal, so it may still have too few."], "members": [{"member": "AlF₂(H₂O)–OAl(OH)₂(H₂O)", "note": "Binding first. The cluster's form has OH(Al) and OH(Al)(Al) in place of the named form's O(Al)(Al) and OH₂(Al), since none was found that is clearly lower by ωB97M-V.", "ωB97M-V": 37.5, "PBE0-D3(BJ)": 31.7, "r²SCAN-D4": 35.1, "LC-ωPBE-D3(BJ)": 37.1, "ωB97M-V in C-PCM": 35.1}, {"member": "GaF₂(H₂O)–OGa(OH)₂(H₂O)", "note": "Binding first. The cluster's form has OH(Ga) and OH(Ga)(Ga) in place of the named form's O(Ga)(Ga) and OH₂(Ga), since none was found that is clearly lower by ωB97M-V.", "ωB97M-V": 34.1, "PBE0-D3(BJ)": 24.0, "r²SCAN-D4": 32.6, "LC-ωPBE-D3(BJ)": 28.0, "ωB97M-V in C-PCM": 38.2}, {"member": "InF₂(H₂O)–OIn(OH)₂(H₂O)", "note": "Binding first. The cluster's form has OH(In) and OH(In)(In) in place of the named form's O(In)(In) and OH₂(In), since none was found that is clearly lower by ωB97M-V.", "ωB97M-V": 44.9, "r²SCAN-D4": 44.5, "LC-ωPBE-D3(BJ)": 47.9, "ωB97M-V in C-PCM": 51.4}, {"member": "ScF₂(H₂O)–OSc(OH)₂(H₂O)", "note": "Binding first. The cluster's form has OH(Sc) and OH(Sc)(Sc) in place of the named form's O(Sc)(Sc) and OH₂(Sc), since none was found that is clearly lower by ωB97M-V.", "ωB97M-V": 38.7, "PBE0-D3(BJ)": 34.9, "r²SCAN-D4": 32.8, "LC-ωPBE-D3(BJ)": 35.4, "ωB97M-V in C-PCM": 46.1}, {"member": "YF₂(H₂O)–OY(OH)₂(H₂O)", "note": "Binding first. The cluster's form has OH(Y) and OH(Y)(Y) in place of the named form's O(Y)(Y) and OH₂(Y), since none was found that is clearly lower by ωB97M-V. Its record lists a doubt.", "ωB97M-V": 28.6, "PBE0-D3(BJ)": 31.7, "r²SCAN-D4": 29.6, "LC-ωPBE-D3(BJ)": 30.3, "ωB97M-V in C-PCM": 31.5}]}, {"quantity": "the path's highest free energy above the separate reactants at 25 °C, in kJ/mol", "methods_and_checks": ["Each cluster is a free molecule, whose name gives the bond that breaks after a dash, or as atoms 1 and 2 of its SMILES, and one step's rate isn't a film's etch rate. The functionals' values are def2-TZVPD single points by PySCF 2.15.1, in SMD water unless another continuum is named, on B3LYP-D4's structures, which a learned potential proposed, and with B3LYP-D4's vibrations. Any CCSD(T) is Psi4 1.11's DLPNO, with MP2's correction to the basis limit and ωB97M-V's solvation. The separate reactants are the cluster alone, and the etchant with its waters, each at 1 mol/L but for water, which is pure. Every method's barrier is along the path whose top is the lowest found by ωB97M-V, though it may start from a minimum beside that path, and every method's highest free energy is on that same path, which needn't be the lowest by the other methods. These calculations missed their check against measurements. ωB97M-V's barriers are 13 kJ/mol (17%) off on average for molecules in water, and order 49 of 53 clearly different pairs rightly, but its differences are about as far off as the measured ones are large. Against films' etch rates it's 27 kJ/mol (30%) off for Si, Ge and their compounds, and 44 (54%) too low for metals' oxides. It orders only 24 of 35 clear pairs of films rightly, and wrongly makes nitride faster than silica in dilute HF, and Ge slower than Si in H₂O₂.", "A metal starts with at most four neighbours here, fewer than it has in many solids, and so may react far more easily than its film. Its levels include its uptake of water, which is taken to be fast, so they aren't like for like with a nonmetal's. It can take up only the case's own few waters, which it shares with any second metal, so it may still have too few."], "members": [{"member": "AlF₂(H₂O)–OAl(OH)₂(H₂O)", "ωB97M-V": 2.1, "PBE0-D3(BJ)": 11.1, "r²SCAN-D4": -14.2, "LC-ωPBE-D3(BJ)": 8.8, "ωB97M-V in C-PCM": -17.9}, {"member": "GaF₂(H₂O)–OGa(OH)₂(H₂O)", "ωB97M-V": 9.6, "PBE0-D3(BJ)": 6.6, "r²SCAN-D4": -9.2, "LC-ωPBE-D3(BJ)": 17.6, "ωB97M-V in C-PCM": -4.4}, {"member": "InF₂(H₂O)–OIn(OH)₂(H₂O)", "ωB97M-V": -41.8, "PBE0-D3(BJ)": -21.0, "r²SCAN-D4": -61.3, "LC-ωPBE-D3(BJ)": -23.3, "ωB97M-V in C-PCM": -78.5}, {"member": "ScF₂(H₂O)–OSc(OH)₂(H₂O)", "ωB97M-V": -56.9, "PBE0-D3(BJ)": -35.3, "r²SCAN-D4": -62.1, "LC-ωPBE-D3(BJ)": -43.2, "ωB97M-V in C-PCM": -91.2}, {"member": "YF₂(H₂O)–OY(OH)₂(H₂O)", "ωB97M-V": -59.6, "PBE0-D3(BJ)": -40.2, "r²SCAN-D4": -64.4, "LC-ωPBE-D3(BJ)": -47.7, "ωB97M-V in C-PCM": -121.0}], "agreement": {"margin": 4.0, "all methods": {"on_each_member's_sign": {"agree": 3, "disagree": 2}, "on_each_pair's_order": {"agree": 6, "disagree": 1, "too_close_to_tell": 3}}, "PBE0-D3(BJ) against ωB97M-V": {"on_each_member's_sign": {"agree": 4, "disagree": 0, "too_close_to_tell": 1}, "on_each_pair's_order": {"agree": 8, "disagree": 1, "too_close_to_tell": 1}, "mean_difference": 13.6, "mean_absolute_difference_as_percent_of_the_mean_size": 43.4, "mean_absolute_difference_in_changes_between_members_as_percent_of_their_mean_size": 30.9}, "r²SCAN-D4 against ωB97M-V": {"on_each_member's_sign": {"agree": 3, "disagree": 1, "too_close_to_tell": 1}, "on_each_pair's_order": {"agree": 7, "disagree": 0, "too_close_to_tell": 3}, "mean_difference": -12.9, "mean_absolute_difference_as_percent_of_the_mean_size": 38.0, "mean_absolute_difference_in_changes_between_members_as_percent_of_their_mean_size": 21.8}, "LC-ωPBE-D3(BJ) against ωB97M-V": {"on_each_member's_sign": {"agree": 4, "disagree": 0, "too_close_to_tell": 1}, "on_each_pair's_order": {"agree": 9, "disagree": 0, "too_close_to_tell": 1}, "mean_difference": 11.8, "mean_absolute_difference_as_percent_of_the_mean_size": 34.6, "mean_absolute_difference_in_changes_between_members_as_percent_of_their_mean_size": 14.8}, "ωB97M-V in C-PCM against ωB97M-V": {"on_each_member's_sign": {"agree": 3, "disagree": 1, "too_close_to_tell": 1}, "on_each_pair's_order": {"agree": 9, "disagree": 0, "too_close_to_tell": 1}, "mean_difference": -33.3, "mean_absolute_difference_as_percent_of_the_mean_size": 97.9, "mean_absolute_difference_in_changes_between_members_as_percent_of_their_mean_size": 56.5}}}]}